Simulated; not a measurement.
{"material": "P2₁/c HfO₂(10-1) on Fm-3m YN(100)", "family": "junctions of semiconductors and insulators", "design": {"substrate": "YN", "film": "HfO2", "fit": 1}, "method": "One abrupt interface between two stoichiometric slabs in vacuum, at 0 K, with the film strained to the substrate. Each crystal was relaxed beforehand in r²SCAN+rVV10 in VASP. The learned potential PET-MAD ranked its faces and endings, and with D3 chose the arrangement, and but for a ferromagnet set the film's thinning and inner displacements and each slab's far face, which DFT holds as they are. r²SCAN+rVV10 in our DFT code (PAW, 480 eV, dipole correction) relaxed up to 6 Å on each side of the interface, and the same atoms of each slab alone, for up to three pairs of endings. The values are those of the pair with the highest work of separation less what its two cuts cost in the potential. Band edges are those of the unstrained bulk crystals in HSE06, plus any spin–orbit shift from r²SCAN in VASP, lined up by the atoms' potentials in each slab's middle, and followed to the interface along any field there.", "check_against_measurements": {"summary": "The valence offsets were compared with published measurements on 103 pairs, whatever face was measured, and the conduction offsets on 40, many of them derived from measured gaps. They were 0.91 and 0.93 eV off (root mean square). Half of the valence offsets were within 0.38 eV, but 19 missed by over 1 eV, and the worst by 3.9 eV. Sorted afterwards, those with a face that is said to be made neutral by a partly filled plane, or with a warning of a field, did no better than predicting no change, and those with a gap of over 6 eV were about 1.2 eV off. The work and the dipole are unchecked. About a fifth of the library was added after this comparison: most of its magnets, ordered alloys and semimetals, every crystal of over 24 atoms, and those with Pr, Nd or a noble gas.", "properties": {"valence offset": {"bar": "missed, with a mean error in a change of 0.92 eV, against a bar of 0.35 and 1.76 for predicting no change", "least_change_taken_as_resolved": "0.95 eV"}, "conduction offset": {"bar": "missed, with a mean error in a change of 0.70 eV, against a bar of 0.35 and 1.42 for predicting no change", "least_change_taken_as_resolved": "0.95 eV"}}}, "known_limit": "An outer plane is only partly filled on HfO₂(10-1) (which keeps O of a plane of O₂). Such a face's bare levels may be far from a real surface's, and so may the line-up where the crystals hardly bond. The comparison with measurements didn't count these among its partly filled polar planes. Our DFT code often warns that a k-mesh, which is shifted off Γ, lacks the crystal's symmetry. For 107 bulk crystals with that warning, the HSE06 gaps were within 0.1 eV of VASP's. Its effect on the slabs is untested.", "warnings": ["Nothing tests whether the two crystals would react, or whether this interface could be grown. Other faces, endings or oxygen contents can give very different values."], "substrate": {"formula": "YN", "space_group": "Fm-3m", "lattice_lengths_A": [4.887, 4.887, 4.887], "face": "(100)", "cells_in_the_ending": 1, "outer_planes_before_relaxing": "YN, YN at 2.4 Å", "hse06_gap_eV": 1.06, "spin_orbit_coupling_included": true, "bare_ionisation_energy_eV": 3.99, "bare_electron_affinity_eV": 2.92}, "film": {"formula": "HfO2", "space_group": "P2_1/c", "lattice_lengths_A": [5.093, 5.17, 5.267], "face": "(10-1)", "cells_in_the_ending": 1, "outer_planes_before_relaxing": "O, HfO at 0.7 Å, HfO at 1.1 Å, O₂ at 1.9 Å", "hse06_gap_eV": 5.67, "spin_orbit_coupling_included": true, "bare_ionisation_energy_eV": 7.5, "bare_electron_affinity_eV": 1.83}, "fit": "2 cells of HfO₂(10-1) on 6 of YN(100), with [101] along [011], in 71.6 Å² and 240 atoms; the film is strained by +3.1% and +0.2% in the plane and −1.7% along its normal", "values": {"valence_offset_eV": -2.38, "conduction_offset_eV": 2.22, "work_of_separation_J_per_m2": 1.97, "shortest_distance_across_A": 2.12, "interface_dipole_eV": 1.12, "alignment": "straddling (type I), with the lower conduction edge in YN and the higher valence edge in YN"}, "standard_errors": {}, "definitions": {"valence_offset_eV": "The film's valence edge less the substrate's.", "conduction_offset_eV": "The film's conduction edge less the substrate's.", "work_of_separation_J_per_m2": "The energy to part the interface into two relaxed slabs, with the film still strained.", "shortest_distance_across_A": "The shortest distance between an atom of the substrate and one of the film.", "interface_dipole_eV": "How far joining raises the film's levels against the substrate's, from where a common vacuum level puts them."}, "search": ["the learned potential PET-MAD, with D3's dispersion, relaxed 32 placings, and has a work of separation of 2.08 J/m² for this one", "YN ends, before relaxing and in one cell of its face, in YN, YN at 2.4 Å", "HfO₂ ends, before relaxing and in one cell of its face, in O, HfO at 0.7 Å, HfO at 1.1 Å, O₂ at 1.9 Å"], "other_endings": [], "bonding": "shortest distance across 2.12 Å (O–Y, the film's atom first); contacts within 1.17 times their covalent radii and 0.7 Å of both atoms' shortest: O–Y 12.6 per nm² at 2.12–2.89 Å, Hf–N 4.2 per nm² at 2.16–2.19 Å, Hf–Y 1.4 per nm² at 3.34 Å", "structure": {"cell_A": [[6.911, 0.0, 0.0], [0.0, 10.366, 0.0], [0.0, 0.0, 56.0]], "symbols": "Y N Y N Y N Y N Y N Y N Y N Y N Y N Y N Y N Y N Y N Y N Y N Y N Y N Y N Y N Y N Y N Y N Y N Y N Y N Y N Y N Y N Y N Y N Y N Y N Y N Y N Y N Y N Y N Y N Y N Y N Y N Y N Y N Y N Y N Y N Y N Y N Y N Y N Y N Y N Y N Y N Y N Y N Y N Y N Y N Y N O Hf O O Hf O O Hf O O Hf O O Hf O O Hf O O Hf O O Hf O O Hf O O Hf O O Hf O O Hf O O Hf O O Hf O O Hf O O Hf O O Hf O O Hf O O Hf O O Hf O O Hf O O Hf O O Hf O O Hf O O Hf O O Hf O O Hf O O Hf O O Hf O O Hf O O Hf O O Hf O O Hf O O Hf O O Hf O O Hf O O Hf O O Hf O O Hf O O Hf O", "substrate_atoms": 120, "positions_from_the_learned_potential_A": [[1.73, 1.73, 6.6], [3.45, 3.45, 6.63], [0.0, 0.0, 8.98], [1.72, 1.73, 8.96], [1.73, 1.73, 11.43], [3.46, -0.0, 11.43], [3.46, 3.46, 13.88], [1.73, 1.73, 13.88], [1.73, 1.73, 16.32], [-0.0, 3.46, 16.32], [0.0, 0.0, 18.76], [1.73, 1.73, 18.76], [1.73, 1.73, 21.21], [3.46, -0.0, 21.21], [0.0, 0.0, 23.65], [1.73, 1.73, 23.65], [1.73, 1.73, 26.02], [0.02, 3.51, 26.03], [0.05, 0.04, 28.44], [1.7, 1.68, 28.29], [1.73, 5.18, 6.6], [3.45, 6.91, 6.63], [0.0, 3.46, 8.98], [1.72, 5.18, 8.96], [1.73, 5.18, 11.43], [3.46, 3.46, 11.43], [3.46, 6.91, 13.88], [1.73, 5.18, 13.88], [1.73, 5.18, 16.32], [6.91, 6.91, 16.32], [-0.0, 3.46, 18.76], [1.73, 5.18, 18.76], [1.73, 5.18, 21.21], [3.46, 3.46, 21.21], [-0.0, 3.46, 23.65], [1.73, 5.18, 23.65], [1.74, 5.22, 26.16], [6.88, 6.9, 26.23], [6.91, 3.32, 28.43], [1.73, 5.24, 28.84], [1.73, 8.64, 6.6], [3.45, 10.36, 6.63], [0.0, 6.91, 8.98], [1.72, 8.64, 8.96], [1.73, 8.64, 11.43], [3.46, 6.91, 11.43], [3.46, 10.37, 13.88], [1.73, 8.64, 13.88], [1.73, 8.64, 16.32], [-0.0, 10.37, 16.32], [-0.0, 6.91, 18.76], [1.73, 8.64, 18.76], [1.73, 8.64, 21.21], [3.46, 6.91, 21.21], [-0.0, 6.91, 23.65], [1.73, 8.64, 23.65], [1.74, 8.6, 26.13], [6.89, 10.33, 26.08], [0.05, 6.99, 28.87], [1.84, 8.73, 28.38], [5.18, 1.73, 6.6], [6.91, 3.45, 6.63], [3.46, 0.0, 8.98], [5.18, 1.73, 8.96], [5.18, 1.73, 11.43], [6.91, -0.0, 11.43], [6.91, 3.46, 13.88], [5.18, 1.73, 13.88], [5.18, 1.73, 16.32], [3.46, 3.46, 16.32], [3.46, -0.0, 18.76], [5.18, 1.73, 18.76], [5.18, 1.73, 21.21], [6.91, -0.0, 21.21], [3.46, -0.0, 23.65], [5.18, 1.73, 23.65], [5.18, 1.71, 26.03], [3.43, 3.5, 26.1], [3.42, 0.09, 28.43], [5.2, 1.72, 28.29], [5.18, 5.18, 6.6], [6.91, 6.91, 6.63], [3.46, 3.46, 8.98], [5.18, 5.18, 8.96], [5.18, 5.18, 11.43], [6.91, 3.46, 11.43], [6.91, 6.91, 13.88], [5.18, 5.18, 13.88], [5.18, 5.18, 16.32], [3.46, 6.91, 16.32], [3.46, 3.46, 18.76], [5.18, 5.18, 18.76], [5.18, 5.18, 21.21], [6.91, 3.46, 21.21], [3.46, 3.46, 23.65], [5.18, 5.18, 23.65], [5.18, 5.21, 26.17], [3.48, 6.88, 26.12], [3.46, 3.31, 28.5], [5.18, 5.03, 28.79], [5.18, 8.64, 6.6], [6.91, 10.36, 6.63], [3.46, 6.91, 8.98], [5.18, 8.64, 8.96], [5.18, 8.64, 11.43], [6.91, 6.91, 11.43], [6.91, 10.37, 13.88], [5.18, 8.64, 13.88], [5.18, 8.64, 16.32], [3.46, 10.37, 16.32], [3.46, 6.91, 18.76], [5.18, 8.64, 18.76], [5.18, 8.64, 21.21], [6.91, 6.91, 21.21], [3.46, 6.91, 23.65], [5.18, 8.64, 23.65], [5.17, 8.61, 26.15], [3.48, 10.37, 26.03], [3.42, 6.99, 28.93], [5.07, 8.76, 28.77], [4.31, 6.54, 49.4], [6.12, 6.83, 48.49], [1.27, 5.76, 48.51], [0.85, 3.01, 48.31], [2.8, 1.87, 48.14], [4.83, 2.8, 47.52], [5.96, 5.33, 47.27], [1.04, 4.53, 46.86], [3.13, 5.68, 46.64], [2.62, 3.15, 46.37], [4.62, 4.2, 46.13], [6.6, 3.51, 45.61], [0.92, 6.09, 45.39], [2.83, 6.78, 44.76], [4.9, 5.75, 44.6], [4.39, 3.06, 44.38], [6.48, 1.99, 44.27], [1.52, 2.67, 43.62], [2.71, 5.26, 43.43], [4.68, 4.6, 42.8], [6.72, 5.65, 42.66], [6.22, 3.14, 42.45], [1.35, 4.2, 42.3], [3.32, 3.54, 41.68], [4.5, 6.12, 41.48], [6.48, 6.79, 40.86], [1.61, 5.74, 40.72], [1.1, 3.06, 40.5], [3.14, 2.0, 40.36], [5.12, 2.67, 39.74], [6.3, 5.26, 39.55], [1.36, 4.6, 38.92], [3.4, 5.65, 38.78], [2.9, 3.14, 38.56], [4.94, 4.2, 38.42], [0.0, 3.54, 37.79], [1.19, 6.12, 37.6], [3.16, 6.79, 36.98], [5.21, 5.74, 36.84], [4.69, 3.06, 36.62], [6.74, 2.0, 36.48], [1.8, 2.67, 35.86], [2.98, 5.26, 35.66], [4.95, 4.54, 35.03], [0.07, 5.66, 34.87], [6.5, 3.13, 34.67], [1.64, 4.15, 34.52], [3.56, 3.39, 34.01], [4.91, 5.76, 33.33], [6.81, 6.82, 33.12], [1.84, 5.72, 32.92], [1.43, 3.07, 32.71], [3.43, 2.04, 32.44], [5.31, 2.9, 32.17], [6.79, 5.98, 31.21], [1.69, 4.69, 30.99], [3.59, 5.88, 30.97], [3.28, 3.35, 30.78], [5.24, 4.57, 30.92], [0.13, 3.54, 30.53], [4.31, 1.36, 49.4], [6.12, 1.64, 48.49], [1.27, 0.57, 48.51], [0.85, 8.2, 48.31], [2.8, 7.05, 48.14], [4.83, 7.99, 47.52], [5.96, 0.15, 47.27], [1.04, 9.72, 46.86], [3.13, 0.49, 46.64], [2.62, 8.33, 46.37], [4.62, 9.38, 46.13], [6.6, 8.69, 45.61], [0.92, 0.91, 45.39], [2.83, 1.6, 44.76], [4.9, 0.56, 44.6], [4.39, 8.24, 44.38], [6.48, 7.18, 44.27], [1.52, 7.85, 43.62], [2.71, 0.07, 43.43], [4.68, 9.78, 42.8], [6.72, 0.47, 42.66], [6.22, 8.33, 42.45], [1.35, 9.38, 42.3], [3.32, 8.72, 41.68], [4.5, 0.94, 41.48], [6.48, 1.61, 40.86], [1.61, 0.55, 40.72], [1.1, 8.24, 40.5], [3.14, 7.19, 40.36], [5.12, 7.85, 39.74], [6.3, 0.07, 39.55], [1.36, 9.78, 38.92], [3.4, 0.47, 38.78], [2.9, 8.33, 38.56], [4.94, 9.38, 38.42], [0.0, 8.72, 37.79], [1.19, 0.94, 37.6], [3.16, 1.61, 36.98], [5.21, 0.55, 36.84], [4.69, 8.24, 36.62], [6.74, 7.19, 36.48], [1.8, 7.85, 35.86], [2.98, 0.07, 35.66], [4.95, 9.78, 35.01], [0.04, 0.5, 34.82], [6.49, 8.32, 34.69], [1.61, 9.41, 34.59], [3.57, 8.6, 34.05], [4.8, 0.72, 33.4], [6.74, 1.67, 32.97], [1.87, 0.52, 32.93], [1.4, 8.28, 32.79], [3.43, 7.14, 32.65], [5.37, 8.02, 32.28], [6.7, 0.49, 31.28], [1.7, 9.67, 31.26], [3.5, 0.45, 30.81], [3.23, 8.32, 30.97], [5.19, 9.37, 30.86], [0.19, 8.66, 30.37]], "relaxed_positions_A": [[1.73, 1.73, 6.6], [3.45, 3.45, 6.63], [0.0, 0.0, 8.98], [1.72, 1.73, 8.96], [1.73, 1.73, 11.43], [3.46, 0.0, 11.43], [3.46, 3.46, 13.88], [1.73, 1.73, 13.88], [1.73, 1.73, 16.32], [0.0, 3.46, 16.32], [0.0, 0.0, 18.76], [1.73, 1.73, 18.76], [1.73, 1.73, 21.21], [3.46, 0.0, 21.21], [0.0, 0.0, 23.65], [1.73, 1.73, 23.65], [1.73, 1.73, 26.01], [0.02, 3.51, 26.04], [0.05, 0.05, 28.43], [1.7, 1.68, 28.29], [1.73, 5.18, 6.6], [3.45, 6.91, 6.63], [0.0, 3.46, 8.98], [1.72, 5.18, 8.96], [1.73, 5.18, 11.43], [3.46, 3.46, 11.43], [3.46, 6.91, 13.88], [1.73, 5.18, 13.88], [1.73, 5.18, 16.32], [6.91, 6.91, 16.32], [0.0, 3.46, 18.76], [1.73, 5.18, 18.76], [1.73, 5.18, 21.21], [3.46, 3.46, 21.21], [0.0, 3.46, 23.65], [1.73, 5.18, 23.65], [1.73, 5.21, 26.14], [6.89, 6.9, 26.23], [6.91, 3.31, 28.41], [1.73, 5.24, 28.84], [1.73, 8.64, 6.6], [3.45, 10.36, 6.63], [0.0, 6.91, 8.98], [1.72, 8.64, 8.96], [1.73, 8.64, 11.43], [3.46, 6.91, 11.43], [3.46, 10.37, 13.88], [1.73, 8.64, 13.88], [1.73, 8.64, 16.32], [0.0, 10.37, 16.32], [0.0, 6.91, 18.76], [1.73, 8.64, 18.76], [1.73, 8.64, 21.21], [3.46, 6.91, 21.21], [0.0, 6.91, 23.65], [1.73, 8.64, 23.65], [1.74, 8.6, 26.13], [6.89, 10.33, 26.09], [0.04, 6.99, 28.85], [1.83, 8.75, 28.4], [5.18, 1.73, 6.6], [6.91, 3.45, 6.63], [3.46, 0.0, 8.98], [5.18, 1.73, 8.96], [5.18, 1.73, 11.43], [6.91, 0.0, 11.43], [6.91, 3.46, 13.88], [5.18, 1.73, 13.88], [5.18, 1.73, 16.32], [3.46, 3.46, 16.32], [3.46, 0.0, 18.76], [5.18, 1.73, 18.76], [5.18, 1.73, 21.21], [6.91, 0.0, 21.21], [3.46, 0.0, 23.65], [5.18, 1.73, 23.65], [5.18, 1.7, 26.02], [3.43, 3.5, 26.1], [3.42, 0.09, 28.42], [5.19, 1.73, 28.29], [5.18, 5.18, 6.6], [6.91, 6.91, 6.63], [3.46, 3.46, 8.98], [5.18, 5.18, 8.96], [5.18, 5.18, 11.43], [6.91, 3.46, 11.43], [6.91, 6.91, 13.88], [5.18, 5.18, 13.88], [5.18, 5.18, 16.32], [3.46, 6.91, 16.32], [3.46, 3.46, 18.76], [5.18, 5.18, 18.76], [5.18, 5.18, 21.21], [6.91, 3.46, 21.21], [3.46, 3.46, 23.65], [5.18, 5.18, 23.65], [5.18, 5.21, 26.16], [3.48, 6.89, 26.14], [3.46, 3.3, 28.48], [5.18, 5.02, 28.78], [5.18, 8.64, 6.6], [6.91, 10.36, 6.63], [3.46, 6.91, 8.98], [5.18, 8.64, 8.96], [5.18, 8.64, 11.43], [6.91, 6.91, 11.43], [6.91, 10.37, 13.88], [5.18, 8.64, 13.88], [5.18, 8.64, 16.32], [3.46, 10.37, 16.32], [3.46, 6.91, 18.76], [5.18, 8.64, 18.76], [5.18, 8.64, 21.21], [6.91, 6.91, 21.21], [3.46, 6.91, 23.65], [5.18, 8.64, 23.65], [5.17, 8.61, 26.13], [3.48, 10.36, 26.03], [3.42, 7.0, 28.91], [5.07, 8.75, 28.75], [4.31, 6.53, 49.39], [6.12, 6.82, 48.48], [1.27, 5.75, 48.5], [0.85, 3.0, 48.3], [2.79, 1.86, 48.13], [4.83, 2.79, 47.51], [5.96, 5.32, 47.26], [1.04, 4.52, 46.85], [3.13, 5.67, 46.63], [2.62, 3.14, 46.36], [4.62, 4.19, 46.12], [6.6, 3.5, 45.6], [0.92, 6.08, 45.38], [2.83, 6.77, 44.75], [4.9, 5.74, 44.59], [4.38, 3.05, 44.37], [6.48, 1.98, 44.26], [1.52, 2.66, 43.61], [2.7, 5.25, 43.42], [4.67, 4.59, 42.79], [6.72, 5.64, 42.65], [6.21, 3.13, 42.44], [1.35, 4.19, 42.29], [3.32, 3.53, 41.67], [4.5, 6.11, 41.47], [6.47, 6.78, 40.85], [1.61, 5.73, 40.71], [1.09, 3.05, 40.49], [3.14, 1.99, 40.35], [5.11, 2.66, 39.73], [6.3, 5.25, 39.54], [1.36, 4.59, 38.91], [3.4, 5.64, 38.77], [2.9, 3.13, 38.55], [4.94, 4.19, 38.41], [-0.0, 3.53, 37.78], [1.18, 6.11, 37.59], [3.16, 6.78, 36.97], [5.2, 5.73, 36.83], [4.69, 3.05, 36.61], [6.74, 1.99, 36.46], [1.8, 2.66, 35.85], [2.98, 5.25, 35.65], [4.94, 4.52, 35.01], [0.07, 5.65, 34.87], [6.5, 3.13, 34.67], [1.64, 4.14, 34.5], [3.57, 3.39, 34.0], [4.9, 5.78, 33.36], [6.81, 6.81, 33.11], [1.84, 5.71, 32.92], [1.43, 3.03, 32.72], [3.43, 2.03, 32.42], [5.32, 2.88, 32.15], [6.77, 5.96, 31.21], [1.68, 4.7, 30.96], [3.61, 5.88, 30.96], [3.28, 3.36, 30.77], [5.24, 4.56, 30.89], [0.14, 3.54, 30.52], [4.31, 1.35, 49.39], [6.12, 1.63, 48.48], [1.27, 0.56, 48.5], [0.85, 8.19, 48.3], [2.79, 7.04, 48.13], [4.83, 7.98, 47.51], [5.96, 0.14, 47.26], [1.04, 9.71, 46.85], [3.13, 0.48, 46.63], [2.62, 8.32, 46.36], [4.62, 9.38, 46.12], [6.6, 8.68, 45.6], [0.92, 0.9, 45.38], [2.83, 1.59, 44.75], [4.9, 0.55, 44.59], [4.38, 8.23, 44.37], [6.48, 7.17, 44.26], [1.52, 7.84, 43.61], [2.7, 0.06, 43.42], [4.67, 9.77, 42.79], [6.72, 0.46, 42.65], [6.21, 8.32, 42.44], [1.35, 9.37, 42.29], [3.32, 8.71, 41.67], [4.5, 0.93, 41.47], [6.47, 1.6, 40.85], [1.61, 0.54, 40.71], [1.09, 8.23, 40.49], [3.14, 7.18, 40.35], [5.11, 7.84, 39.73], [6.3, 0.06, 39.54], [1.36, 9.77, 38.91], [3.4, 0.46, 38.77], [2.9, 8.32, 38.55], [4.94, 9.37, 38.41], [-0.0, 8.71, 37.78], [1.18, 0.93, 37.59], [3.16, 1.6, 36.97], [5.2, 0.54, 36.83], [4.69, 8.23, 36.61], [6.74, 7.18, 36.46], [1.8, 7.84, 35.85], [2.98, 0.06, 35.65], [4.94, 9.77, 34.99], [0.04, 0.49, 34.82], [6.49, 8.31, 34.69], [1.61, 9.4, 34.57], [3.57, 8.6, 34.04], [4.8, 0.72, 33.41], [6.74, 1.66, 32.96], [1.87, 0.5, 32.92], [1.4, 8.26, 32.78], [3.44, 7.13, 32.64], [5.37, 8.02, 32.29], [6.69, 0.47, 31.28], [1.7, 9.64, 31.24], [3.51, 0.45, 30.82], [3.24, 8.32, 30.97], [5.19, 9.35, 30.85], [0.18, 8.62, 30.39]], "largest_force_eV_per_A": 0.049}, "run_times": ["structure search with the learned potential PET-MAD and D3 (240 atoms): 409 s on 16 vCPUs (AMD EPYC).", "r²SCAN+rVV10 potentials and edges of a bulk crystal in our DFT code, 2 runs (2 to 12 atoms): 4 to 13 s each on 16 vCPUs (AMD EPYC).", "HSE06 band edges of a bulk crystal in our DFT code, 2 runs (2 to 12 atoms): 5 to 9 s each on 16 vCPUs (AMD EPYC).", "r²SCAN+rVV10 relaxation of a slab in our DFT code, 3 runs (120 to 240 atoms): 36 to 649 s each on 16 vCPUs (AMD EPYC).", "r²SCAN+rVV10 single point of a slab in our DFT code, 3 runs (120 to 240 atoms): 88 to 344 s each on 16 vCPUs (AMD EPYC, Intel Xeon)."]}